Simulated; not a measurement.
{"title": "Electromigration barriers: the Al antisite with a vacancy in Al2Lu", "crystal": {"formula": "Al2Lu", "structure": "C15", "space group": "Fd-3m (227)", "r²SCAN conventional cell's edges in Å, and its angles": [7.704, 7.704, 7.704, 90.0, 90.0, 90.0]}, "method": "Plane-wave PAW DFT in our DFT code, in a periodic cell of 96 sites, at the perfect crystal's lattice at 0 K, with no spin–orbit coupling or zero-point energy. The learned potential PET-MAD proposed the starting structures, and gives none of the values. Structures and vibrations are r²SCAN's, without spin, with 0.25 eV of Gaussian smearing and k-points about 0.24 Å⁻¹ apart. Energies are single points on an interpolated mesh that is three times as fine, extrapolated from 0.15 eV of smearing to none, each with a search for lower electronic and magnetic states at 0.41 Å⁻¹. PBEsol and RPBE take those structures, scaled to their own volumes of the crystal. The smooth cutoff's middle is 360 eV in r²SCAN and 360 eV in the others. Each energy is corrected to zero pressure, by r²SCAN's stress and bulk modulus. The vibrations of the saddle of hop 2 were run separately, in 6 minutes on an H100, and aren't among its listed runs.", "lab_check": "This method missed its lab check. The main method differed from the measured values of 12 energies of vacancies' formation and migration by 12% on average; 5 elements' activation energies of self-diffusion by 3% on average; 5 elements' diffusion coefficients at high temperatures by a factor of 6.9 on average (all too low); 7 tracers' activation energies in compounds by 27% on average (5 too high); and 4 tracers' diffusion coefficients in compounds by a factor of 110 on average (all too low). Those are in Al, Co, Cu, Mo, MoSi2, Ni2Si, Ni3Al, NiAl, TiAl and W, and we found no firm value for Ru, Rh or Ir. Only the compounds' tracers were outside our limits. Compounds were taken as exactly stoichiometric, though a slight excess of one element can move their energies by more than these misses.", "our_tests": "In r²SCAN, in five or six crystals of high symmetry, cells of over twice the size moved 24 single defects' formation energies by 2% on average (0.13 eV at most), and 10 vacancies' barriers by 2% (0.08 eV). One of those cells' 9 searches for an interstitial missed its lowest form, by 0.2 eV. Denser k-points moved such energies by under 1% on average, and prefactors by up to threefold. A second search, on another potential, repeated 20 of 20 defects' barriers, and VASP's single points differed on 13 by under 1% on average (0.04 eV at most). A search can still miss a lower form or route. ", "about": "As this defect travels it carries 1 Al atom with it and 2 Lu atoms the other way. A migration barrier is the highest saddle of the lowest route found on which the defect advances without end, over the lowest form that has the same atoms, which needn't lie on that route. How much it carries depends on its number too, so the activation energy adds its formation energy, with atoms taken from or given to the bulk. That is an effective energy at 300 °C, with the chemical potentials that the bulk's single defects set at the exact composition. Rates are from classical harmonic transition-state theory, with the forms in equilibrium with each other, and are poor for barriers under about 0.15 eV. All methods use r²SCAN's vibrations of all the free atoms, in which any mode under 1.0 THz counts as that, but for a saddle's unstable one. Diffusion is that of a walk on the listed hops. A hop with no prefactor of its own takes that of r²SCAN's limiting one, and a form with no vibrations of its own takes the entropy of r²SCAN's lowest. The walk's count of parallel paths can be threefold off. The temperatures stand for a working chip, an accelerated test and the hottest step in making its wiring, at zero pressure. The current's force isn't calculated here. Lengths are in Å, volumes in Å³, charges in e and moments in μB. Bader charges are rough, and are left out where the program found their basins unstable.", "search": {"about": "The potential tried hops of near atoms of either element into an empty site, and of two in a chain where one alone fell back. The defect had to stay within about 5 Å across, with at most three further misplaced atoms or empty sites. It sought no saddle over 7 eV. r²SCAN screened the likely hops by single points, and refined the lowest routes by climbing-image elastic bands.", "on the potential": {"forms": 24, "elastic bands": 44}, "in r²SCAN": {"single points": 16, "relaxations": 3, "elastic bands": 3}}, "effective formation energy of its lowest form, eV": {"r²SCAN": 3.71, "PBEsol": 3.59, "RPBE": 3.24, "spread": "0.47 eV, or 13% of their mean size"}, "binding energy of form 1 against its parts far apart (Lu vacancy and Al on Lu's site), in eV, positive if bound": {"r²SCAN": -0.09, "PBEsol": -0.08, "RPBE": -0.08}, "supercell": [[7.7037, 7.7037, 7.7037], [-7.7037, 7.7037, 7.7037], [7.7037, -7.7037, 7.7037]], "perfect crystal, in r²SCAN": {"Al": {"mean Bader charge": -0.65, "mean Bader volume": 20.22}, "Lu": {"mean Bader charge": 1.3, "mean Bader volume": 16.65}}, "forms, with energies over each method's lowest": [{"form": 1, "energy, eV": {"r²SCAN": 0.0, "PBEsol": 0.0, "RPBE": 0.0}, "in r²SCAN": {"parts": [{"part": "Lu vacancy", "neighbours": {"Lu": "1 at 3.14, 2 at 3.17, 1 at 3.23", "Al": "11 at 3.23 to 3.25, 1 at 3.28"}, "neighbours in the perfect cell": {"Al": "12 at 3.19", "Lu": "4 at 3.34"}, "neighbours' mean Bader charges": {"Lu": 1.37, "Al": -0.64}}, {"part": "Al on Lu's site", "neighbours": {"Al": "2 at 3.03, 1 at 3.12, 2 at 3.15, 2 at 3.22, 2 at 3.30, 1 at 3.32, 2 at 3.38", "Lu": "1 at 3.17, 2 at 3.21, 1 at 3.31"}, "Bader charge": -0.04, "Bader volume": 20.5}], "the parts' distances from each other, from an antisite's lattice site": [5.45], "structure": {"elements, in order": "Al65Lu30", "positions": [[4.7912, 4.7802, 4.7912], [10.5814, -2.9114, 10.5815], [2.8433, 2.9137, 4.8185], [-2.8851, 10.6174, 10.5471], [8.6565, 4.7848, 8.6564], [6.6973, 4.7617, 6.6973], [6.7307, 2.8804, 8.643], [0.9394, 10.5841, 14.4342], [8.671, 0.9699, 12.5159], [6.7428, 0.9691, 10.5858], [6.7331, -0.959, 12.5264], [8.6623, -0.9756, 10.5948], [4.8579, -2.9589, 4.8579], [2.8743, -2.9455, 2.8743], [10.6121, 2.8816, 12.5309], [-2.8765, 2.8814, 10.6121], [8.6752, -2.9129, 8.6753], [6.7684, -2.9239, 6.7682], [6.7499, -4.8179, 8.7035], [0.9998, 2.8857, 14.4538], [4.7998, 8.6781, 8.6876], [10.5997, 0.9639, 14.4487], [2.8858, 6.7434, 8.6611], [4.784, 6.7029, 6.7162], [4.8358, 4.826, 12.4956], [2.902, 4.8268, 10.5787], [2.906, 2.906, 12.5071], [4.8267, 2.9106, 10.5705], [0.9226, 0.9881, 4.8303], [-0.9733, 0.9793, 2.9036], [6.7547, 6.7465, 12.5057], [0.9406, -0.9916, 2.8716], [8.6813, 4.8282, 16.3525], [6.7651, 4.8288, 14.4206], [6.7559, 2.9107, 16.3463], [8.6891, 2.9121, 14.4291], [4.8126, 0.9681, 8.6574], [2.8602, 0.9856, 6.7766], [2.89, -0.9618, 8.6657], [4.8421, -1.0021, 6.7857], [0.9538, 8.6717, 12.5163], [-0.9273, 8.689, 10.5643], [-0.918, 6.7016, 12.5458], [0.9621, 6.7417, 10.5938], [-2.9118, 4.8259, 4.8358], [2.8751, -2.877, 10.6056], [2.8669, 10.6142, 12.5303], [-2.9003, 2.9061, 2.9059], [4.8122, 8.6736, 16.3746], [2.8822, 8.6728, 14.4463], [2.8911, 6.728, 16.366], [4.8226, 6.7446, 14.4367], [0.9452, 4.8282, 8.6812], [-0.9868, 4.8288, 6.7651], [-0.9783, 2.9122, 8.6891], [0.9389, 2.9109, 6.7558], [0.9839, 0.9743, 12.5036], [-0.9588, 0.9638, 10.5997], [6.7162, 6.7028, 20.1912], [0.9575, -0.9604, 10.5895], [-2.8734, 8.692, 8.6264], [2.9039, 0.9794, 14.4341], [-4.8324, 6.7121, 8.644], [-2.9016, 6.7464, 6.7548], [0.1213, -0.024, 0.1199], [1.9564, 1.7965, 1.9567], [5.6647, 1.8045, 5.6649], [3.8774, -3.8636, 7.7016], [5.7757, -1.9207, 9.6582], [7.6906, -0.0044, 7.6906], [9.6291, 1.8953, 9.6289], [11.5733, -0.0111, 11.5733], [5.8778, -5.8921, 5.8779], [-0.0008, 3.8232, 3.8396], [1.8949, 5.7828, 5.7769], [0.0144, 0.003, 7.6856], [1.9247, 1.9457, 9.6288], [3.8631, 3.8524, 7.6767], [5.8321, 5.841, 9.5369], [3.8332, 0.0111, 11.5758], [5.8038, 1.9479, 13.4546], [7.7261, 3.8853, 11.5318], [2.035, -1.8381, 5.6907], [-3.8755, 3.8854, 7.7261], [-2.013, 5.8653, 9.739], [-0.0182, 7.7067, 7.7182], [1.9249, 9.6494, 9.6285], [-0.002, 3.84, 11.5811], [1.9544, 5.7828, 13.4794], [3.8721, 7.7148, 11.5367], [-1.9524, 1.9477, 5.8037], [3.8398, 3.8232, 15.4065], [5.7768, 5.7828, 17.3022], [-0.0269, 11.556, 11.5668], [-5.8701, 5.8407, 5.8316]]}}}, {"form": 2, "energy, eV": {"r²SCAN": 0.15, "PBEsol": 0.12, "RPBE": 0.15}, "in r²SCAN": {"parts": ["Lu vacancy", "Al on Lu's site"], "the parts' distances from each other, from an antisite's lattice site": [3.34]}}, {"form": 3, "energy, eV": {"r²SCAN": 0.97, "PBEsol": 0.66, "RPBE": 0.78}, "in r²SCAN": {"parts": ["Al vacancy", "Al on Lu's site", "Al on Lu's site"], "the parts' distances from each other, from an antisite's lattice site": [3.19, 3.19, 5.45]}}], "hops, with energies likewise": [{"hop": 1, "from form": 2, "to form": 2, "moves": ["Al goes 3.58 Å along about ⟨111⟩, from Lu's site to Lu's site"], "saddle, eV": {"r²SCAN": 0.43, "PBEsol": 0.46, "RPBE": 0.4}}, {"hop": 2, "from form": 1, "to form": 2, "moves": ["Lu goes 3.07 Å along about ⟨1-11⟩, from Lu's site to Lu's site"], "saddle, eV": {"r²SCAN": 1.19, "PBEsol": 1.12, "RPBE": 1.01}, "r²SCAN Vineyard prefactor from form 1, THz": 1.4}, {"hop": 3, "from form": 1, "to form": 3, "moves": ["Al goes 3.22 Å along about ⟨211⟩, from Al's site to Lu's site"], "saddle, eV": {"r²SCAN": 1.42, "PBEsol": 1.19, "RPBE": 1.19}, "r²SCAN Vineyard prefactor from form 1, THz": 20.0}], "directions": {"in any direction": {"the hops in one period of r²SCAN's route, each in some orientation and sense": [3, 3, 2, 1, 2, 3, 3, 2, 1, 2], "limiting hop": {"r²SCAN": 3, "PBEsol": 3, "RPBE": 3}, "migration barrier, eV": {"r²SCAN": 1.42, "PBEsol": 1.19, "RPBE": 1.19, "spread": "0.23 eV, or 18% of their mean size"}, "activation energy, with its formation, eV": {"r²SCAN": 5.13, "PBEsol": 4.77, "RPBE": 4.43, "spread": "0.70 eV, or 15% of their mean size"}, "r²SCAN migration volume": 2.5, "rates": {"r²SCAN unstable mode, i THz": 3.4, "r²SCAN Vineyard prefactor from form 1, in the fixed cell, THz": 20.0, "prefactor with thermal expansion, as used, THz": 36.0, "log10 of the passages over one such saddle each way, per second, over the number of defects in the lowest form": {"100 °C": {"r²SCAN": -5.6, "PBEsol": -2.5, "RPBE": -2.5, "spread": 3.1}, "300 °C": {"r²SCAN": 1.1, "PBEsol": 3.1, "RPBE": 3.1, "spread": 2.0}, "400 °C": {"r²SCAN": 2.9, "PBEsol": 4.7, "RPBE": 4.6, "spread": 1.8}}}, "log10 of the defect's own diffusion coefficient at 300 °C, in cm²/s": {"r²SCAN": -14.9, "PBEsol": -13.5, "RPBE": -13.0}, "limiting saddle, in r²SCAN": {"moving atoms": [{"element": "Al", "off the straight line": 0.17, "neighbours": {"Al": "2 at 2.57, 1 at 2.61", "Lu": "1 at 2.87, 1 at 2.91"}}], "structure": {"elements, in order": "Al65Lu30", "positions": [[4.7883, 4.7861, 4.791], [10.5816, -2.902, 10.5785], [2.8476, 2.9174, 4.82], [-2.8986, 10.6107, 10.547], [8.6462, 4.8073, 8.6929], [6.6877, 4.7517, 6.6986], [6.722, 2.8851, 8.6432], [0.9461, 10.5988, 14.4487], [8.6713, 0.9598, 12.5232], [6.7402, 0.9678, 10.5883], [6.7354, -0.9629, 12.5306], [8.6648, -0.9727, 10.5961], [4.8445, -2.9484, 4.8718], [2.8327, -3.0159, 2.8755], [10.6127, 2.8663, 12.5458], [-2.8808, 2.8877, 10.6158], [8.6728, -2.8959, 8.664], [6.7611, -2.9139, 6.7638], [6.7415, -4.8017, 8.6886], [0.9888, 2.9032, 14.4345], [4.8112, 8.6795, 8.6764], [10.6008, 0.9576, 14.4592], [2.8958, 6.741, 8.6638], [4.7942, 6.7107, 6.7197], [4.8474, 4.8244, 12.4938], [2.9068, 4.8296, 10.5753], [2.9064, 2.9182, 12.5005], [4.8294, 2.9108, 10.5714], [0.9211, 0.9979, 4.8435], [-0.897, 0.9277, 2.8546], [6.8256, 6.7254, 12.4641], [2.4695, -0.5226, 3.3876], [8.6758, 4.8159, 16.3786], [6.7635, 4.8228, 14.4255], [6.7493, 2.9091, 16.3533], [8.6796, 2.8897, 14.4469], [4.8092, 0.9673, 8.6579], [2.8624, 0.9755, 6.7731], [2.8924, -0.9619, 8.6832], [4.8288, -1.0017, 6.7796], [0.9582, 8.6745, 12.5198], [-0.929, 8.6942, 10.5641], [-0.9178, 6.7026, 12.5501], [0.9644, 6.7462, 10.5957], [-2.9119, 4.8242, 4.8405], [2.8785, -2.8843, 10.617], [2.8739, 10.6121, 12.5336], [-2.8724, 2.8815, 2.9136], [4.8129, 8.6768, 16.3729], [2.8906, 8.6756, 14.4416], [2.8964, 6.7344, 16.3564], [4.8497, 6.7595, 14.41], [0.9384, 4.8356, 8.6862], [-0.9889, 4.8308, 6.7694], [-0.9792, 2.9179, 8.6916], [0.9489, 2.912, 6.7587], [0.9807, 0.9852, 12.502], [-0.9561, 0.9673, 10.6012], [6.7135, 6.7105, 20.197], [0.96, -0.9578, 10.6028], [-2.878, 8.7096, 8.6222], [2.9165, 1.0045, 14.4136], [-4.8938, 6.729, 8.5758], [-2.908, 6.7519, 6.7612], [-0.0318, 0.0974, 0.0846], [1.9225, 1.8994, 1.8629], [5.6604, 1.8034, 5.6631], [3.8868, -3.8733, 7.7189], [5.7759, -1.9146, 9.6659], [7.6887, -0.0037, 7.6903], [9.6257, 1.8908, 9.6297], [11.5728, -0.0103, 11.573], [5.8616, -5.8721, 5.8551], [0.0013, 3.8266, 3.8403], [1.8976, 5.7841, 5.7801], [0.012, 0.0086, 7.6956], [1.9295, 1.9508, 9.6307], [3.8618, 3.8518, 7.6759], [5.832, 5.8338, 9.5392], [3.8305, 0.0081, 11.5799], [5.8051, 1.9429, 13.4505], [7.7154, 3.8363, 11.5505], [1.9898, -1.948, 5.8337], [-3.8774, 3.8854, 7.7204], [-2.0378, 5.8761, 9.7462], [-0.0214, 7.7073, 7.7264], [1.9273, 9.6403, 9.6397], [-0.009, 3.8536, 11.5795], [1.9587, 5.7961, 13.4701], [3.8994, 7.7081, 11.5284], [-1.9419, 1.9449, 5.8003], [3.852, 3.8408, 15.3935], [5.7763, 5.7888, 17.3044], [-0.0276, 11.558, 11.5671], [-5.8899, 5.8553, 5.8513]]}}}}, "for reference, copper's vacancy, calculated alike": {"migration barrier, eV": {"r²SCAN": 0.81, "PBEsol": 0.82, "RPBE": 0.69}, "activation energy, with its formation, eV": {"r²SCAN": 1.96, "PBEsol": 2.07, "RPBE": 1.68}}, "run_times": ["r²SCAN relaxation of the crystal, and its stresses in each functional, in our DFT code (6 atoms): 44 s on 16 vCPUs (AMD EPYC).", "r²SCAN relaxation in our DFT code (96 atoms): 16 s on 16 vCPUs (AMD EPYC).", "r²SCAN single point, with a search for lower electronic states, in our DFT code (96 atoms): 212 s on 16 vCPUs (AMD EPYC).", "PBEsol single point, with a search for lower electronic states, in our DFT code, 7 runs (95 to 96 atoms): 10 to 12 s each on one H200.", "RPBE single point, with a search for lower electronic states, in our DFT code, 7 runs (95 to 96 atoms): 11 to 17 s each on one H200.", "r²SCAN vibrations in our DFT code, 4 runs (95 to 96 atoms): 10 to 460 s each on one H200.", "search for forms and paths on a learned potential (95 atoms): 617 s on 16 vCPUs (AMD EPYC).", "r²SCAN single points on proposed structures in our DFT code, 3 runs (95 atoms): 11 to 12 s each on one H200.", "r²SCAN relaxation in our DFT code, 3 runs (95 atoms): 7 to 8 s each on one H200.", "r²SCAN climbing-image elastic band in our DFT code, 3 runs (95 atoms): 17 to 24 s each on one H200.", "r²SCAN single point, with a search for lower electronic states, in our DFT code, 6 runs (95 atoms): 13 to 18 s each on one H200."]}